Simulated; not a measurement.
{"material": "Fm-3m NiO(100) on F-43m ZnSe(100)", "family": "junctions of semiconductors and insulators", "design": {"substrate": "ZnSe", "film": "NiO", "fit": 1}, "method": "One abrupt interface between two stoichiometric slabs in vacuum, at 0 K, with the film strained to the substrate. Indices are on the axes of each space group's standard setting. Each crystal was relaxed beforehand in r²SCAN+rVV10 in VASP. The learned potential PET-MAD ranked its faces and endings, and with D3 chose the arrangement, and but for magnetic metals and some other magnets set the film's thinning and inner displacements and each slab's far face, which DFT holds as they are. r²SCAN+rVV10 in our DFT code (PAW, 480 eV, dipole correction) relaxed up to 6 Å on each side of the interface, and the same atoms of each slab alone, for up to three pairs of endings. The values are those of the pair with the highest work of separation less the cost of its two cuts, which is the potential's less what the bare slabs gain in DFT. Band edges are those of the unstrained bulk crystals in HSE06, plus any spin–orbit shift from r²SCAN in VASP, lined up by the atoms' potentials in each slab's middle, and followed to the interface along any field there.", "check_against_measurements": {"summary": "The valence offsets were compared with published measurements on 103 pairs, whatever face was measured, and the conduction offsets on 40, many of them derived from measured gaps. They were 0.91 and 0.93 eV off (root mean square). Half of the valence offsets were within 0.38 eV, but 19 missed by over 1 eV, and the worst by 3.9 eV. Sorted afterwards, those with a face that is said to be made neutral by a partly filled plane, or with a warning of a field, did no better than predicting no change, and those with a gap of over 6 eV were about 1.2 eV off. The work and the dipole are unchecked. About a fifth of the library was added after this comparison: most of its magnets, ordered alloys and semimetals, every crystal of over 24 atoms, and those with Pr, Nd or a noble gas.", "properties": {"valence offset": {"bar": "missed, with a mean error in a change of 0.92 eV, against a bar of 0.35 and 1.76 for predicting no change", "least_change_taken_as_resolved": "0.95 eV"}, "conduction offset": {"bar": "missed, with a mean error in a change of 0.70 eV, against a bar of 0.35 and 1.42 for predicting no change", "least_change_taken_as_resolved": "0.95 eV"}}}, "known_limit": "Our DFT code often warns that a k-mesh, which is shifted off Γ, lacks the crystal's symmetry. For 107 bulk crystals with that warning, the HSE06 gaps were within 0.1 eV of VASP's. Its effect on the slabs is untested.", "warnings": ["HSE06 can miss a magnet's gap by over 1 eV. It makes those of iron(III)'s and chromium(III)'s oxides too wide, and those of manganese(II)'s compounds too narrow.", "Nothing tests how far the two crystals would react in time, or whether this interface could be grown. Other faces, endings or oxygen contents can give very different values."], "caution": "Some of these results are doubtful; see the notes after them.", "substrate": {"formula": "ZnSe", "space_group": "F-43m", "lattice_lengths_A": [5.645, 5.645, 5.645], "face": "(100)", "cells_in_the_ending": 2, "outer_planes_before_relaxing": "Zn, Se₂ at 1.4 Å, Zn₂ at 2.8 Å", "on_the_relaxed_bare_face": "each element's outermost atom lies at a depth of 0.0 Å for Zn and 0.1 Å for Se", "hse06_gap_eV": 2.34, "r2scan_rvv10_gap_without_spin_orbit_coupling_eV": 1.87, "spin_orbit_coupling_included": true, "bare_ionisation_energy_eV": 5.85, "bare_electron_affinity_eV": 3.51}, "film": {"formula": "NiO", "space_group": "Fm-3m", "lattice_lengths_A": [4.149, 4.149, 4.149], "face": "(100)", "cells_in_the_ending": 1, "outer_planes_before_relaxing": "Ni₂O₂, Ni₂O₂ at 2.1 Å", "on_the_relaxed_bare_face": "each element's outermost atom lies at a depth of 0.0 Å for O and 0.0 Å for Ni", "space_group_note": "The group is that without the spins. The cell was relaxed in a magnetic order of lower symmetry.", "note": "The lattice lengths are the unstrained crystal's, and the bare levels the strained film's.", "hse06_gap_eV": 4.63, "r2scan_rvv10_gap_without_spin_orbit_coupling_eV": 2.4, "spin_orbit_coupling_included": false, "bare_ionisation_energy_eV": 5.99, "bare_electron_affinity_eV": 1.36}, "fit": "2 cells of NiO(100) on 2 of ZnSe(100), with [011] along [001], in 31.9 Å² and 100 atoms; the film is strained by −3.7% and −3.9% in the plane and +2.2% along its normal", "values": {"valence_offset_eV": -0.89, "conduction_offset_eV": 1.39, "work_of_separation_J_per_m2": 0.92, "shortest_distance_across_A": 2.02, "interface_dipole_eV": -0.75, "alignment": "straddling (type I), with the lower conduction edge in ZnSe and the higher valence edge in ZnSe"}, "standard_errors": {}, "definitions": {"valence_offset_eV": "The film's valence edge less the substrate's.", "conduction_offset_eV": "The film's conduction edge less the substrate's.", "work_of_separation_J_per_m2": "The energy to part the interface into two relaxed slabs, with the film still strained.", "shortest_distance_across_A": "The shortest distance between an atom of the substrate and one of the film.", "interface_dipole_eV": "How far joining raises the film's levels against the substrate's, from where a common vacuum level puts them."}, "search": ["the learned potential PET-MAD, with D3's dispersion, relaxed 32 placings of 2 pairs of endings, and has a work of separation of 0.84 J/m² for this one", "ZnSe(100) is made neutral by a partly filled outer plane, and ends, before relaxing and in 2 cells of its face, in Zn, Se₂ at 1.4 Å, Zn₂ at 2.8 Å", "NiO ends, before relaxing and in one cell of its face, in Ni₂O₂, Ni₂O₂ at 2.1 Å", "the potential has no spin, and was given Mg in place of Ni"], "other_endings": ["in the same DFT with ZnSe ending in Se, Zn₂ at 1.4 Å, Se₂ at 2.8 Å, which ranks 0.90 J/m² behind: valence offset +1.25 eV, conduction offset +3.54 eV, dipole +0.00 eV and work of separation 0.31 J/m², with a bare ionisation energy of 7.24 eV for ZnSe and Ni–Se nearest across (its joined cell's furthest atom, of Zn, moved 0.52 Å; less sure, for charge in r²SCAN's own bands)"], "bonding": "shortest distance across 2.02 Å (O–Zn, the film's atom first); contacts within 1.17 times their covalent radii and 0.7 Å of both atoms' shortest: O–Zn 3.1 per nm² at 2.02 Å, Ni–Se 6.3 per nm² at 2.77 Å", "magnetism": ["bulk NiO is antiferromagnetic, with 1.6 µB on Ni, which came lowest from 3 collinear starts in VASP's r²SCAN before it was relaxed, by 170 meV for each magnetic atom; longer and non-collinear orders weren't tried, and the real crystal's may differ", "in our DFT code's spheres, which differ from VASP's, its magnetic atoms nearest the interface have 1.5 µB on Ni, against 1.5 µB on Ni at the bare face; inside the slab they have 1.5 µB on Ni", "NiO's cells are counted as magnetic ones, and its slab's moments needn't cancel", "with spins started as in the bulk, the joined cell has 0.0 µB, and its parts 0.0"], "moments_of_the_structures_atoms_bohr_magnetons": [-0.0, -0.0, -0.0, -0.0, 0.0, 0.0, -0.0, -0.0, 0.0, 0.0, -0.0, 0.0, 0.0, 0.0, -0.0, 0.0, -0.0, 0.0, -0.0, -0.0, 0.0, 0.0, -0.0, 0.0, -0.0, 0.03, -0.02, 0.0, 1.53, 0.06, -1.53, -0.06, 1.54, -0.03, -1.54, 0.03, 1.53, -0.0, -1.53, 0.0, 1.54, -0.0, -1.54, 0.0, 1.53, -0.0, -1.54, -0.0, 1.54, -0.0, -1.53, -0.0, 1.53, 0.02, -1.53, 0.01, 1.53, 0.04, -1.54, -0.0, 1.5, -0.07, -1.53, 0.03, 1.53, 0.06, -1.53, -0.06, 1.54, -0.03, -1.54, 0.03, 1.53, -0.0, -1.53, 0.0, 1.54, -0.0, -1.54, 0.0, 1.54, -0.0, -1.53, 0.0, 1.54, 0.0, -1.54, 0.0, 1.53, -0.01, -1.53, 0.01, 1.54, 0.0, -1.54, -0.04, 1.53, -0.06, -1.5, 0.07], "structure": {"cell_A": [[3.991, 3.991, 0.0], [-3.991, 3.991, 0.0], [0.0, 0.0, 50.4]], "symbols": "Zn Se Se Zn Zn Se Se Zn Zn Se Se Zn Zn Se Se Zn Zn Se Se Zn Zn Se Se Zn Zn Se Se Zn Ni O Ni O Ni O Ni O Ni O Ni O Ni O Ni O Ni O Ni O Ni O Ni O Ni O Ni O Ni O Ni O Ni O Ni O Ni O Ni O Ni O Ni O Ni O Ni O Ni O Ni O Ni O Ni O Ni O Ni O Ni O Ni O Ni O Ni O Ni O Ni O", "substrate_atoms": 28, "positions_from_the_learned_potential_A": [[1.99, 2.0, 6.55], [-0.25, 2.0, 6.68], [0.24, 5.99, 6.67], [3.99, 3.99, 8.14], [-0.0, 3.99, 8.14], [1.99, 3.98, 9.57], [-2.0, 4.0, 9.57], [2.0, 2.0, 10.98], [2.0, 5.99, 10.98], [-0.0, 2.0, 12.39], [-0.0, 5.99, 12.39], [0.0, 0.0, 13.8], [0.0, 3.99, 13.8], [2.0, 3.99, 15.21], [-2.0, 3.99, 15.21], [2.0, 2.0, 16.63], [-2.0, 2.0, 16.63], [0.0, 2.0, 18.04], [0.0, 5.99, 18.04], [-3.99, 3.99, 19.44], [0.0, 3.99, 19.42], [1.98, 3.99, 20.86], [-1.97, 3.99, 20.86], [-1.99, 5.99, 22.24], [-1.99, 1.99, 22.24], [0.01, 1.77, 23.69], [0.01, 6.21, 23.69], [0.01, 3.99, 24.29], [2.0, 4.0, 43.84], [2.0, 2.0, 43.85], [0.0, 6.0, 43.84], [0.0, 4.0, 43.85], [2.0, 2.01, 41.69], [0.0, 6.0, 41.67], [0.0, 4.0, 41.69], [2.0, 4.0, 41.67], [0.0, 6.0, 39.54], [0.0, 4.0, 39.52], [2.0, 4.0, 39.54], [2.0, 2.01, 39.52], [0.0, 4.0, 37.39], [2.0, 4.0, 37.39], [2.0, 2.01, 37.39], [0.0, 6.0, 37.39], [2.0, 4.0, 35.26], [2.0, 2.0, 35.26], [0.01, 6.0, 35.26], [0.01, 4.0, 35.26], [-1.99, 5.99, 33.14], [0.01, 5.99, 33.14], [0.01, 4.0, 33.14], [2.0, 4.0, 33.14], [0.01, 5.99, 30.98], [0.01, 4.0, 31.02], [2.01, 4.0, 30.99], [-1.99, 5.99, 31.01], [0.01, 3.99, 28.9], [1.99, 3.99, 28.85], [-1.99, 5.99, 28.81], [0.01, 5.97, 28.87], [2.02, 3.99, 26.73], [-1.99, 5.99, 26.72], [0.01, 6.03, 26.51], [0.01, 3.99, 26.4], [0.0, 2.0, 43.84], [0.0, 0.01, 43.85], [-1.99, 4.0, 43.84], [-1.99, 2.0, 43.85], [0.0, 0.01, 41.69], [-1.99, 4.0, 41.67], [-1.99, 2.01, 41.69], [0.0, 2.01, 41.67], [-1.99, 4.0, 39.54], [-1.99, 2.01, 39.52], [0.0, 2.01, 39.54], [0.0, 0.01, 39.52], [-1.99, 2.01, 37.39], [0.0, 2.01, 37.39], [0.0, 0.01, 37.39], [-1.99, 4.0, 37.39], [0.01, 2.0, 35.26], [0.01, 0.01, 35.26], [-1.99, 4.0, 35.26], [-1.99, 2.0, 35.26], [-3.98, 4.0, 33.14], [-1.99, 4.0, 33.14], [-1.99, 2.0, 33.14], [0.01, 2.0, 33.14], [-1.99, 4.0, 30.99], [-1.99, 2.0, 31.01], [0.01, 2.0, 30.98], [-3.98, 4.0, 31.0], [-1.99, 2.0, 28.81], [0.01, 2.01, 28.87], [-3.98, 3.99, 28.82], [-1.97, 4.0, 28.85], [0.01, 1.96, 26.51], [-3.99, 3.99, 26.76], [-2.01, 3.99, 26.73], [-1.99, 2.0, 26.72]], "relaxed_positions_A": [[1.99, 2.0, 6.55], [-0.25, 2.0, 6.68], [0.24, 5.99, 6.67], [3.99, 3.99, 8.14], [-0.0, 3.99, 8.14], [1.99, 3.98, 9.57], [-2.0, 4.0, 9.57], [2.0, 2.0, 10.98], [2.0, 5.99, 10.98], [0.0, 2.0, 12.39], [0.0, 5.99, 12.39], [0.0, 0.0, 13.8], [0.0, 3.99, 13.8], [2.0, 3.99, 15.21], [-2.0, 3.99, 15.21], [2.0, 2.0, 16.63], [-2.0, 2.0, 16.63], [0.0, 2.0, 18.04], [0.0, 5.99, 18.04], [-3.99, 3.99, 19.47], [0.0, 3.99, 19.45], [1.99, 3.99, 20.89], [-1.98, 3.99, 20.89], [-1.99, 5.99, 22.33], [-1.99, 1.99, 22.33], [0.01, 1.77, 23.78], [0.01, 6.21, 23.78], [0.01, 3.99, 24.43], [1.98, 4.01, 43.75], [1.98, 2.01, 43.75], [-0.01, 6.01, 43.75], [-0.01, 4.01, 43.76], [1.98, 2.02, 41.6], [-0.01, 6.01, 41.58], [-0.01, 4.01, 41.6], [1.98, 4.01, 41.58], [-0.01, 6.01, 39.45], [-0.01, 4.01, 39.43], [1.98, 4.01, 39.45], [1.98, 2.02, 39.43], [-0.01, 4.01, 37.3], [1.99, 4.01, 37.3], [1.99, 2.02, 37.3], [-0.01, 6.01, 37.3], [1.99, 4.01, 35.17], [1.99, 2.01, 35.17], [-0.01, 6.01, 35.17], [-0.01, 4.01, 35.17], [-2.0, 6.0, 33.05], [-0.0, 6.0, 33.05], [-0.0, 4.01, 33.05], [1.99, 4.01, 33.05], [0.0, 6.0, 30.92], [0.0, 4.0, 30.93], [2.0, 4.0, 30.93], [-1.99, 6.0, 30.93], [0.01, 3.99, 28.81], [1.99, 4.0, 28.8], [-1.99, 5.99, 28.78], [0.01, 5.97, 28.79], [2.03, 3.98, 26.73], [-1.98, 5.98, 26.71], [0.01, 6.03, 26.55], [0.01, 3.99, 26.45], [-0.01, 2.01, 43.75], [-0.01, 0.02, 43.75], [-2.01, 4.01, 43.75], [-2.01, 2.01, 43.76], [-0.01, 0.02, 41.6], [-2.01, 4.01, 41.58], [-2.01, 2.02, 41.6], [-0.01, 2.02, 41.58], [-2.01, 4.01, 39.45], [-2.01, 2.02, 39.43], [-0.01, 2.02, 39.45], [-0.01, 0.02, 39.43], [-2.01, 2.02, 37.3], [-0.01, 2.02, 37.3], [-0.01, 0.02, 37.3], [-2.01, 4.01, 37.3], [-0.01, 2.01, 35.17], [-0.01, 0.02, 35.17], [-2.0, 4.01, 35.17], [-2.0, 2.01, 35.17], [-4.0, 4.01, 33.05], [-2.0, 4.01, 33.05], [-2.0, 2.01, 33.05], [-0.0, 2.01, 33.05], [-1.99, 4.0, 30.93], [-1.99, 2.0, 30.93], [0.0, 2.0, 30.92], [-3.99, 4.0, 30.93], [-1.99, 2.0, 28.78], [0.01, 2.01, 28.79], [-3.98, 3.99, 28.81], [-1.97, 4.0, 28.8], [0.01, 1.95, 26.55], [-3.98, 3.99, 26.8], [-2.01, 3.99, 26.73], [-1.98, 1.99, 26.71]], "largest_force_eV_per_A": 0.078}, "notes_on_the_results": {"warnings": ["ZnSe's bare levels, and so the dipole, are those of its partly filled plane, and may be far from a real surface's. So may the line-up, where the crystals hardly bond.", "Alone, the slab of ZnSe has rearranged, moving an atom of Zn by 1.2 Å, much as in the joined cell. Its bare levels are that slab's, and the work is measured against it."]}, "run_times": ["structure search with the learned potential PET-MAD and D3 (100 atoms): 172 s on 16 vCPUs (Intel Xeon).", "r²SCAN+rVV10 potentials and edges of a bulk crystal in our DFT code, 2 runs (2 to 4 atoms): 5 to 7 s each on 16 vCPUs (AMD EPYC, Intel Xeon).", "HSE06 band edges of a bulk crystal in our DFT code, 2 runs (2 to 4 atoms): 6 to 9 s each on 16 vCPUs (AMD EPYC).", "r²SCAN+rVV10 relaxation of a slab in our DFT code, 5 runs (28 to 100 atoms): 18 to 1,538 s each on 16 vCPUs (AMD EPYC).", "r²SCAN+rVV10 single point of a slab in our DFT code, 5 runs (28 to 100 atoms): 14 to 303 s each on 16 vCPUs (AMD EPYC, Intel Xeon)."]}